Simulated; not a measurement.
{"formula": "LaYPd2", "space_group": "P2_1/m", "property": "plasma frequency and Fermi velocity", "method": {"name": "r²SCAN", "program": "The DFT code and BoltzTraP2 26.3.1", "known_error": "In our tests on 28 metals, its plasma frequencies missed the measured ones by 13% in the median and were mostly too high, most of all in the magnets Fe and FeSn, at 1.7 and 2.6 times the measured."}, "notes": ["BoltzTraP2 interpolated the bands from 2153 irreducible k-points. The sums over the Fermi surface are at 300 K, without spin–orbit coupling. The plasma frequency is Drude's, unscreened. All electrons are taken to have one mean free path λ, which isn't calculated. Correlations that make electrons heavier are left out."], "structure": {"cell": {"a": 5.657, "b": 4.646, "c": 7.719, "beta": 109.52}, "sites": [["La", "2e", 0.2269, 0.25, 0.4269], ["Y", "2e", 0.2279, 0.25, 0.9369], ["Pd", "2e", 0.6732, 0.25, 0.2746], ["Pd", "2e", 0.6731, 0.25, 0.8103]], "relaxed_in": "r²SCAN", "starting_structure": "a guess, made by putting other elements into another crystal's structure, and relaxing or resizing it with learned potentials"}, "values": {"plasma_frequency_eV": 3.84, "rms_fermi_velocity_1e5_m_per_s": 4.4, "resistivity_times_mean_free_path_1e-16_ohm_m2": 15.8, "lowest_plasma_frequency_eV": 2.95, "highest_plasma_frequency_eV": 4.64, "resistivity_times_mean_free_path_along_best_axis_1e-16_ohm_m2": 11.1, "resistivity_times_mean_free_path_along_worst_axis_1e-16_ohm_m2": 24.3}, "ground_state": {"method": "r²SCAN", "program": "dft", "energy_above_hull_meV_per_atom": 5, "magnetic_order": "none"}, "notes_on_the_results": {"notes": ["The plasma frequency is 4.64 eV along b, 3.75 along c and 2.95 normal to the bc plane, with a root mean square of 3.84. On their own k-mesh, these sums have 0.70 states per eV and atom at the Fermi level.", "The resistivity times λ is 11.1 × 10⁻¹⁶ Ω m² along b, 16.9 along c and 24.3 normal to the bc plane, with a harmonic mean of 15.8."]}, "run_times": {"this_property": ["r²SCAN single point with band energies, 8 runs (8 atoms, 240 k-points): from 12 s (bands at 108 k-points) to 31 s (bands at 1,077 k-points) on 16 vCPUs (AMD EPYC), summing to 3.2 min.", "BoltzTraP2, band interpolation and Boltzmann transport, 4 runs (8 atoms, 5 bands): from 4 s (108 irreducible k-points) to 29 s (2,153 irreducible k-points) on 4 vCPUs (AMD EPYC), summing to 43 s.", "Together these used 54 vCPU-minutes."]}}